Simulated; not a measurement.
{"formula": "NaNbF6", "space_group": "R-3", "property": "band gap", "method": {"name": "HSE06, without phonons or spin–orbit coupling, but for the values that name the coupling", "program": "dft", "known_error": "We have no test on such crystals, and in our tests on other compounds of early transition metals HSE06 was usually wider than the measured gap, mostly an edge of absorption, by 0.4 to 1.0 eV."}, "structure": {"cell": {"a": 5.749, "c": 14.553}, "sites": [["Na", "3a", 0, 0, 0], ["Nb", "3b", 0, 0, 0.5], ["F", "18f", 0.0296, 0.4525, 0.2422]], "relaxed_in": "r²SCAN", "starting_structure": "a guess, made by putting other elements into another crystal's structure, and relaxing or resizing it with learned potentials"}, "values": {"band_gap_eV": 7.69, "gap_type": "direct", "valence_top_at": "Γ", "conduction_bottom_at": "Γ", "least_direct_gap_eV": 7.69, "band_gap_with_spin_orbit_eV": 7.64}, "ground_state": {"method": "r²SCAN", "program": "dft", "energy_above_hull_meV_per_atom": 0, "band_gap_eV": 6.22, "magnetic_order": "none"}, "notes_on_the_results": {"notes": ["The gap with spin–orbit coupling is HSE06's, less the 0.05 eV that the coupling takes from the gap in r²SCAN on this structure."]}, "run_times": {"this_property": ["HSE06 single point with band energies (8 atoms, 50 k-points, bands at 2 k-points): 10 s on 16 vCPUs (AMD EPYC).", "r²SCAN+SOC single point with band energies (8 atoms, 4×4×4 k-mesh, with a search for the band edges over many further k-points): 6 s on 16 vCPUs (AMD EPYC).", "Together these used 4.3 vCPU-minutes.", "Of these, the runs added for a study of the band edges with spin–orbit coupling (methods run: r²SCAN+SOC) used 96 vCPU-seconds.", "A calculation may also rest on runs that weren't added for it."]}}